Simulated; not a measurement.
{"formula": "Fr4RhO4", "space_group": "C2/m", "property": "relaxed structure and formation energy", "method": {"name": "r²SCAN+rVV10", "program": "dft", "known_error": "On compounds with a large volume per atom in our tests, it missed measured formation enthalpies by 0.06 eV per atom and volumes by 1.7% on average."}, "notes": ["A learned potential took the relaxation's first steps, and DFT finished it. No distortion of lower symmetry was looked for, except any that an order of spins or orbitals brings, so the crystal may be unstable against one.", "The values with spin–orbit coupling rest on a further run, with no atom moved and the spins started along c. All the others leave it out.", "The hull is built from a list of measured and predicted phases of these elements, in the same method. Most of those were relaxed by a learned potential and then loosely by DFT, which in a few left the potential's cell as it was.", "A label such as Fr1 counts that element's sites, in the structure's order.", "The formation energy is relative to bcc Fr (a calculated form, as the solid has never been made), fcc Rh and O₂ molecules.", "Our list of phases has no other structure of this formula, so none was compared.", "Nearly all the compounds of Fr from which the hull is built are copies of like elements' compounds, so a missing competing phase is likelier than usual.", "Francium has no stable isotope, so this crystal is radioactive.", "Its gap is called direct or indirect in the zone of the magnetic cell, which is twice as large as the crystal's primitive cell and folds its bands.", "Without a U, the gap in r²SCAN+rVV10 of a compound with moments on an open d shell can be several times too narrow.", "The magnetic orders were compared without spin–orbit coupling, which is strong on Rh, and can change which is lowest.", "r²SCAN+rVV10 can choose the wrong magnetic order, or give one to a crystal that really has none."], "structure": {"cell": {"a": 10.601, "b": 6.759, "c": 6.755, "beta": 109.21}, "sites": [["Fr", "4i", 0.1892, 0, 0.5875], ["Fr", "4i", 0.3885, 0, 0.1666], ["Rh", "2a", 0, 0, 0], ["O", "8j", 0.1091, 0.2003, 0.1746]], "relaxed_in": "r²SCAN+rVV10", "before_relaxation": {"source": "a guess, made by putting other elements into another crystal's structure, with its cell estimated from like compounds, by learned potentials and a fit to DFT's volumes", "space_group": "C2/m", "cell": {"a": 10.618, "b": 6.838, "c": 6.84, "beta": 108.48}, "sites": [["Fr", "4i", 0.1883, 0, 0.586], ["Fr", "4i", 0.3828, 0, 0.1552], ["Rh", "2a", 0, 0, 0], ["O", "8j", 0.1068, 0.2017, 0.1811]]}}, "values": {"formation_energy_eV_per_atom": -1.263, "energy_above_hull_meV_per_atom": 0, "band_gap_eV": 1.13, "gap_is_direct": false, "least_direct_gap_eV": 1.19, "density_g_per_cm3": 7.7, "volume_Å3_per_atom": 25.39, "magnetic_order": "antiferromagnetic", "kind_of_order_is_decided_in_this_method": true, "net_moment_μB_per_formula_unit": 0.0, "formation_energy_with_spin_orbit_eV_per_atom": -1.272, "band_gap_with_spin_orbit_eV": 1.12, "dimensions_of_bonding": 3, "is_polar": false, "nearest_neighbours_Å": {"Rh–O": 1.91, "Fr–O": 2.96}, "neighbours": {"Fr1": "4 O (2 at 2.96 and 2 at 3.00 Å) [FrO₄, all to one side, with angles of 54, 85, 97 and 138°]", "Fr2": "6 O (2 at 3.07, 2 at 3.08 and 2 at 3.27 Å)", "Rh": "4 O at 1.91 Å [RhO₄ square]", "O": "1 Rh at 1.91 Å and 5 Fr at 2.96 to 3.27 Å"}, "shortest_distances_of_other_pairs_Å": {"Fr–Fr": 3.76, "Fr–Rh": 3.81}, "lowest_mixture_of_other_formulas": [{"formula": "Fr3RhO4", "space_group": "Pnma", "share_of_atoms": 0.444, "formation_energy_eV_per_atom": -1.225, "structure_is_by_analogy": true}, {"formula": "Fr3RhO3", "space_group": "P2_1/m", "share_of_atoms": 0.389, "formation_energy_eV_per_atom": -1.201, "structure_is_by_analogy": true}, {"formula": "Fr2O", "space_group": "R-3m", "share_of_atoms": 0.167, "formation_energy_eV_per_atom": -1.147, "structure_is_by_analogy": true}], "energy_above_that_mixture_meV_per_atom": -60}, "notes_on_the_results": {"notes": ["The relaxed crystal is itself among the listed phases, one built by analogy with a form of Cs₄IrO₄."]}, "run_times": {"relaxation_and_ground_state": ["The learned potential PET-MAD, first guess at the structure, which DFT may not use (9 atoms): 12 s on 4 vCPUs (AMD EPYC).", "r²SCAN+rVV10 single point, 4 runs (9 atoms): from 25 s (72 k-points, light settings) to 63 s (48 k-points, spin-polarised) on 4 vCPUs (Intel Xeon), summing to 3.2 min.", "r²SCAN+rVV10 single point, 10 runs (spin-polarised): from 15 s (9 atoms, 96 k-points, light settings) to 38 s (18 atoms, 90 k-points) on 16 vCPUs, summing to 3.8 min.", "r²SCAN+rVV10 relaxation (9 atoms, 72 k-points, spin-polarised, 6 steps): 46 s on 16 vCPUs (AMD EPYC).", "r²SCAN+rVV10 single point with band energies, 4 runs (18 atoms, spin-polarised): from 47 s (12 k-points, bands at 12 k-points) to 97 s (90 k-points, bands at 74 k-points) on 16 vCPUs (Intel Xeon), summing to 4.3 min.", "r²SCAN+rVV10+SOC single point with band energies (18 atoms, 12 k-points, bands at 12 k-points): 4.1 min on 16 vCPUs (Intel Xeon).", "Together these used 3.7 vCPU-hours."]}}